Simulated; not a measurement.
{"title": "Diffusion of Ge through WSi₂, as an interstitial", "series": ["Ge in silicides, between the sites", "Guests in WSi₂, between the sites"], "method": "Plane-wave PAW DFT in our DFT code, in a neutral periodic cell of the ideal crystal, of fixed size, at 0 K, with no zero-point energy or spin–orbit coupling. The learned potential PET-OMat-S 1.0 proposed starting structures, and gives none of the values. r²SCAN relaxed them with quicker settings: a 2×2×2 k-mesh, a smearing of 0.2 eV, coarser grids, larger cores for a host's late metals, and plane waves that fade out around 390 eV. r²SCAN's energies are single points at those structures, on a 5×5×5 mesh (interpolated from a coarser one) with that cutoff at 390 eV and a search for lower electronic and magnetic states, and are extrapolated from a smearing of 0.1 eV to none. PBEsol, RPBE and optB86b-vdW gave single points on the coarse mesh, with spin only where r²SCAN has moments and with those structures stretched to each one's own lattice, and take r²SCAN's correction for the mesh.", "search": "The potential found 8 forms and tried 61 paths between them. r²SCAN then made 18 relaxations, screened the saddles that could matter by single points, and made 17 climbing-image elastic bands, from bent starts. No saddle's vibrations were calculated. The search lets the guest push out a host atom that stays near, but adds no other defect to the ideal crystal. This is diffusion through the perfect lattice, while in a real film grain boundaries are often much faster.", "definitions": "The migration barrier is the highest saddle of the lowest path found on which the guest can travel without end, over the defect's lowest form. The highest saddle over the guest's own element is the solution energy plus the barrier. The guest comes from diamond-cubic Ge. A relaxation volume is by how much the defect would swell the crystal at a fixed shape (which the bulk modulus also assumes), and directions are on the conventional cell's three axes.", "known_errors": "Interstitials' barriers in compounds haven't been checked against measurements. In tests, a final mesh 1.6 times as dense moved 9 barriers by 0.01 eV on average (0.4% of their size, and 0.03 eV at most), and 21 vacancies' formation energies by 0.03 eV on average (1.4% of their size, and 0.13 eV at most). Cells of twice the size moved 14 barriers by 0.09 eV on average (3.0% of their size, and 0.39 eV at most), and 12 vacancies' formation energies by 0.07 eV on average (2.3% of their size, and 0.29 eV at most). VASP in our DFT code's place moved 7 barriers by 0.01 eV on average (0.3% of their size, and 0.02 eV at most), and 4 vacancies' formation energies by 0.01 eV on average (0.3% of their size, and 0.02 eV at most). The search can miss a lower path or form. Of 53 routes that a test searched again, twice as hard and with other potentials, 4 ended with a saddle or a resting form over 0.1 eV lower, and 2 with one that much higher, by up to 23% of the barrier. ", "host": {"name": "WSi₂", "structure": "tetragonal MoSi₂ type", "space_group": "I4/mmm (139)", "r²SCAN lattice constants, Å": [3.212, 3.212, 7.804], "r²SCAN bulk modulus, GPa": 234, "supercell": "192 sites, at least 15.03 Å from their images", "formation energy, eV per atom": {"r²SCAN": -0.31, "PBEsol": -0.45, "RPBE": -0.3, "optB86b-vdW": -0.31}, "r²SCAN mean Bader charges, e": {"W": 0.09, "Si": -0.04}, "r²SCAN chemical potentials, in eV from the pure elements'": {"W-rich": {"W": 0.0, "Si": -0.47}, "Si-rich": {"W": -0.94, "Si": 0.0}}}, "values": {"migration barrier, eV": {"r²SCAN": 2.53, "PBEsol": 2.25, "RPBE": 2.08, "optB86b-vdW": 2.1}, "solution energy, eV": {"r²SCAN": 7.02, "PBEsol": 6.78, "RPBE": 6.67, "optB86b-vdW": 6.58}, "highest saddle over the guest's own element, eV": {"r²SCAN": 9.55, "PBEsol": 9.03, "RPBE": 8.75, "optB86b-vdW": 8.68}, "directions": "That barrier is for travel within the (0 0 1) plane or any equivalent.", "migration barrier in all three dimensions, eV": {"r²SCAN": 2.99, "PBEsol": 2.97, "RPBE": 2.8, "optB86b-vdW": 2.76}, "agreement": "r²SCAN, PBEsol, RPBE and optB86b-vdW put the migration barrier from 2.08 to 2.53 eV, a spread of 18% of r²SCAN's value."}, "rates": {"about": "Each is log₁₀ of a rate in s⁻¹, as ν exp(−E/kT) with that functional's energy. ν is 6 THz, the frequency in a sine-shaped well of the limiting hop's r²SCAN height, length and mass. That leaves out the entropy and the number of equivalent hops, which can add two or more decades, and an error of 0.1 eV is 0.75 decades at 400 °C.", "one interstitial's passages over the highest saddle": {"100 °C": {"r²SCAN": -21.3, "PBEsol": -17.6, "RPBE": -15.4, "optB86b-vdW": -15.6}, "400 °C": {"r²SCAN": -6.1, "PBEsol": -4.1, "RPBE": -2.8, "optB86b-vdW": -2.9}, "800 °C": {"r²SCAN": 0.9, "PBEsol": 2.2, "RPBE": 3.0, "optB86b-vdW": 2.9}}}, "the lowest form, in r²SCAN": {"form": "The guest is on a site of Si, 0.0 Å from its centre. An atom of Si (3.6 Å from the guest) lies off the sites, 2.18 Å from an atom of Si.", "guest's nearest atoms' distances, Å": {"W": [2.63, 2.67, 2.67, 2.67, 2.67], "Si": [2.63, 2.66, 2.66, 2.67, 2.67, 3.22, 3.22, 3.23, 3.24]}, "guest's moment, μB": 0.0, "relaxation volume, Å³": 21.4, "atoms around the guest (x y z from it, Å)": "W 0.00 0.00 -2.63; Si 0.00 -0.50 2.58; Si 1.63 1.63 -1.34; Si -1.63 1.63 -1.34; W 1.64 1.63 1.32; W -1.64 1.63 1.32; Si 1.63 -1.63 -1.34; Si -1.63 -1.63 -1.34; W 1.66 -1.66 1.28; W -1.66 -1.66 1.28; Si 3.22 0.00 0.00; Si -3.22 0.00 0.00; Si 0.00 3.23 0.00; Si 0.00 -3.24 -0.01"}, "the highest saddle, in r²SCAN": {"on a hop in which": "an atom of Si moves 2.49 Å, an atom of Si moves 1.76 Å and an atom of Si moves 1.71 Å", "guest's nearest atoms' distances, Å": {"W": [2.61, 2.61, 2.62, 2.71, 2.71], "Si": [2.63, 2.63, 2.65, 2.7, 2.77, 2.77, 3.16, 3.24, 3.24]}, "guest's moment, μB": 0.0, "relaxation volume, Å³": 28.9, "atoms around the guest (x y z from it, Å)": "W 1.55 1.62 1.33; W 1.55 -1.62 1.33; W -0.04 0.00 -2.62; Si 1.59 1.63 -1.32; Si 1.59 -1.63 -1.32; Si -0.01 0.00 2.65; Si -2.68 0.00 -0.35; W -1.69 1.65 1.33; W -1.69 -1.65 1.33; Si -1.62 1.77 -1.38; Si -1.62 -1.77 -1.38; Si 3.16 0.00 0.03; Si -0.04 3.24 0.04; Si -0.04 -3.24 0.04"}, "path": {"about": "Energies here are r²SCAN's with the quicker settings, over form A, which is the lowest with the final ones. These hops can be repeated without end, and each round advances the guest by 3.21 Å along [0 1 0] on average.", "forms": {"A": {"energy, eV": 0.0, "form": "The guest is on a site of Si, 0.0 Å from its centre. An atom of Si (3.6 Å from the guest) lies off the sites, 2.18 Å from an atom of Si."}, "B": {"energy, eV": 0.44, "form": "The guest is on a site of Si, 0.44 Å from its centre. An atom of Si (2.2 Å from the guest) lies off the sites, 2.17 Å from an atom of Si."}, "C": {"energy, eV": 0.81, "form": "The guest lies off the sites, 1.74 Å from the nearest."}}, "hops": [{"from": "B", "to": "C", "in which": "the guest moves 1.36 Å and an atom of Si moves 1.32 Å", "top, eV": 1.01}, {"from": "C", "to": "B", "in which": "the guest moves 1.36 Å and an atom of Si moves 1.32 Å", "top, eV": 1.01}, {"from": "B", "to": "A", "in which": "an atom of Si moves 2.49 Å, an atom of Si moves 1.76 Å and an atom of Si moves 1.71 Å", "top, eV": 2.59}, {"from": "A", "to": "A", "in which": "an atom of Si moves 1.26 Å and an atom of Si moves 1.26 Å", "top, eV": 0.28}, {"from": "A", "to": "B", "in which": "an atom of Si moves 2.49 Å, an atom of Si moves 1.76 Å and an atom of Si moves 1.71 Å", "top, eV": 2.59}]}, "run_times": ["r²SCAN relaxation of the perfect supercell, in our DFT code (192 atoms): 130 s on 16 vCPUs (AMD EPYC).", "r²SCAN single points at the full cutoff, on the fine mesh with a search for lower electronic states, and on the coarse mesh, in our DFT code, 4 runs (192 to 193 atoms): 673 to 2,360 s each on 32 vCPUs (AMD EPYC, Intel Xeon).", "single points in PBEsol, RPBE, optB86b-vdW, in our DFT code, 2 runs (192 to 193 atoms): 189 to 1,036 s each on 8 vCPUs (AMD EPYC, AMD EPYC 9755).", "relaxations of a reference crystal or molecule in each functional, in our DFT code, 8 runs (1 to 8 atoms): 4 to 53 s each on 8 vCPUs (AMD EPYC).", "a search for forms and paths with the learned potential PET-OMat-S 1.0, which only proposes structures, 2 runs (193 atoms): 940 to 1,131 s each on 8 vCPUs (AMD EPYC, Intel Xeon).", "a stretch of the search for the lowest path, which is many r²SCAN relaxations and elastic bands, in our DFT code, 7 runs (193 atoms): 2,227 to 13,956 s each on 16 vCPUs (AMD EPYC, Intel Xeon)."]}